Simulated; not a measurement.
{"formula": "Rb2Ga(IO3)6", "space_group": "R-3", "property": "band gap", "method": {"name": "HSE06, without phonons or spin–orbit coupling", "program": "dft", "known_error": "In our tests HSE06 and r²SCAN disagreed on which magnets are half-metals, as on Co₂MnSi and Co₂FeSi, and we have no test of one spin's gap against measurement."}, "notes": ["HSE06 exaggerates a metal's splitting of the spins, and can make a half-metal of one that really has no such gap, or no moments.", "The calculation keeps the crystal's symmetry, so it could miss a gap that needs orbitals or charges to order, or atoms to pair.", "The remaining notes are on the crystal's structure and ground state.", "Without a U, r²SCAN can turn an insulating oxide or halide with moments into a metal.", "r²SCAN can give a metal moments that are too large, or that the real one lacks, and can choose the wrong order."], "caution": "The crystal's structure or ground state is in some doubt; see the notes after the results.", "values": {"band_gap_eV": 0.0, "gap_of_one_spin_eV": 4.76}, "structure": {"cell": {"a": 11.447, "c": 11.304}, "sites": [["Rb", "6c", 0, 0, 0.3337], ["Ga", "3a", 0, 0, 0], ["I", "18f", 0.0247, 0.4101, 0.7753], ["O", "18f", 0.0403, 0.5685, 0.3655], ["O", "18f", 0.0642, 0.541, 0.123], ["O", "18f", 0.0653, 0.1548, 0.1085]], "relaxed_in": "r²SCAN", "starting_structure": "a guess, made by putting other elements into another crystal's structure, and relaxing or resizing it with learned potentials"}, "ground_state": {"method": "r²SCAN", "program": "dft", "energy_above_hull_meV_per_atom": 17, "band_gap_eV": 0.0, "band_gap_with_spin_orbit_eV": 0.0, "magnetic_order": "ferromagnetic", "kind_of_order_is_decided_in_this_method": false}, "notes_on_the_results": {"notes": ["It is a half-metal in HSE06: the majority spin has a gap of 4.76 eV, with the Fermi level about 0.2 eV above the gap's lower edge.", "In r²SCAN it isn't a half-metal.", "The remaining notes are on the crystal's structure and ground state.", "The magnetic order is undecided, since no order with opposed spins was tried.", "The ground state's Fermi level lies about 0.1 eV below a gap of about 3.7 eV, with 1 hole between them for every 27 atoms. A functional without exact exchange, or a high symmetry, can spread out a carrier that the real crystal traps."]}, "run_times": {"this_property": ["HSE06 single point with band energies (27 atoms, 54 k-points, bands at 6 k-points, spin-polarised): 2.8 min on 32 vCPUs (Intel Xeon)."]}}